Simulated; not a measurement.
{"material": "P4₂/mnm SnO₂(100) on F-43m ZnS(110)", "family": "junctions of semiconductors and insulators", "design": {"substrate": "ZnS", "film": "SnO2", "fit": 1}, "method": "One abrupt interface between two stoichiometric slabs in vacuum, at 0 K, with the film strained to the substrate. Indices are on the axes of each space group's standard setting. Each crystal was relaxed beforehand in r²SCAN+rVV10 in VASP. The learned potential PET-MAD ranked its faces and endings, and with D3 chose the arrangement, and but for magnetic metals and some other magnets set the film's thinning and inner displacements and each slab's far face, which DFT holds as they are. r²SCAN+rVV10 in our DFT code (PAW, 480 eV, dipole correction) relaxed up to 6 Å on each side of the interface, and the same atoms of each slab alone, for up to three pairs of endings. The values are those of the pair with the highest work of separation less the cost of its two cuts, which is the potential's less what the bare slabs gain in DFT. Band edges are those of the unstrained bulk crystals in HSE06, plus any spin–orbit shift from r²SCAN in VASP, lined up by the atoms' potentials in each slab's middle, and followed to the interface along any field there.", "check_against_measurements": {"summary": "The valence offsets were compared with published measurements on 103 pairs, whatever face was measured, and the conduction offsets on 40, many of them derived from measured gaps. They were 0.91 and 0.93 eV off (root mean square). Half of the valence offsets were within 0.38 eV, but 19 missed by over 1 eV, and the worst by 3.9 eV. Sorted afterwards, those with a face that is said to be made neutral by a partly filled plane, or with a warning of a field, did no better than predicting no change, and those with a gap of over 6 eV were about 1.2 eV off. The work and the dipole are unchecked. About a fifth of the library was added after this comparison: most of its magnets, ordered alloys and semimetals, every crystal of over 24 atoms, and those with Pr, Nd or a noble gas.", "properties": {"valence offset": {"bar": "missed, with a mean error in a change of 0.92 eV, against a bar of 0.35 and 1.76 for predicting no change", "least_change_taken_as_resolved": "0.95 eV"}, "conduction offset": {"bar": "missed, with a mean error in a change of 0.70 eV, against a bar of 0.35 and 1.42 for predicting no change", "least_change_taken_as_resolved": "0.95 eV"}}}, "known_limit": "Our DFT code often warns that a k-mesh, which is shifted off Γ, lacks the crystal's symmetry. For 107 bulk crystals with that warning, the HSE06 gaps were within 0.1 eV of VASP's. Its effect on the slabs is untested.", "warnings": ["Nothing tests how far the two crystals would react in time, or whether this interface could be grown. Other faces, endings or oxygen contents can give very different values."], "caution": "Some of these results are doubtful; see the notes after them.", "substrate": {"formula": "ZnS", "space_group": "F-43m", "lattice_lengths_A": [5.37, 5.37, 5.37], "face": "(110)", "cells_in_the_ending": 1, "outer_planes_before_relaxing": "ZnS, ZnS at 1.9 Å", "on_the_relaxed_bare_face": "each element's outermost atom lies at a depth of 0.0 Å for S and 0.6 Å for Zn", "hse06_gap_eV": 3.4, "r2scan_rvv10_gap_without_spin_orbit_coupling_eV": 2.7, "spin_orbit_coupling_included": true, "bare_ionisation_energy_eV": 6.79, "bare_electron_affinity_eV": 3.39}, "film": {"formula": "SnO2", "space_group": "P4_2/mnm", "lattice_lengths_A": [4.752, 4.752, 3.205], "face": "(100)", "cells_in_the_ending": 1, "outer_planes_before_relaxing": "O, Sn at 0.9 Å, O at 1.8 Å, O at 2.4 Å", "on_the_relaxed_bare_face": "each element's outermost atom lies at a depth of 0.0 Å for O and 1.0 Å for Sn", "note": "The lattice lengths are the unstrained crystal's, and the bare levels the strained film's.", "hse06_gap_eV": 2.85, "r2scan_rvv10_gap_without_spin_orbit_coupling_eV": 1.75, "spin_orbit_coupling_included": true, "bare_ionisation_energy_eV": 9.13, "bare_electron_affinity_eV": 6.27}, "fit": "4 cells of SnO₂(100) on 3 of ZnS(110), with [001] along [1-1-2], in 61.2 Å² and 156 atoms; the film is strained by +2.6% and −2.1% in the plane and −0.1% along its normal", "values": {"valence_offset_eV": -1.8, "conduction_offset_eV": -2.35, "work_of_separation_J_per_m2": 0.43, "shortest_distance_across_A": 1.93, "interface_dipole_eV": 0.53, "alignment": "staggered (type II), with the lower conduction edge in SnO₂ and the higher valence edge in ZnS"}, "standard_errors": {}, "definitions": {"valence_offset_eV": "The film's valence edge less the substrate's.", "conduction_offset_eV": "The film's conduction edge less the substrate's.", "work_of_separation_J_per_m2": "The energy to part the interface into two relaxed slabs, with the film still strained.", "shortest_distance_across_A": "The shortest distance between an atom of the substrate and one of the film.", "interface_dipole_eV": "How far joining raises the film's levels against the substrate's, from where a common vacuum level puts them."}, "search": ["the learned potential PET-MAD, with D3's dispersion, relaxed 32 placings, and has a work of separation of 0.40 J/m² for this one", "ZnS ends, before relaxing and in one cell of its face, in ZnS, ZnS at 1.9 Å", "SnO₂ ends, before relaxing and in one cell of its face, in O, Sn at 0.9 Å, O at 1.8 Å, O at 2.4 Å"], "other_endings": [], "bonding": "shortest distance across 1.93 Å (O–Zn, the film's atom first); contacts within 1.17 times their covalent radii and 0.7 Å of both atoms' shortest: O–Zn 4.9 per nm² at 1.93–1.98 Å, Sn–S 3.3 per nm² at 2.57–2.77 Å", "structure": {"cell_A": [[3.798, 5.37, 0.0], [-7.595, 5.37, 0.0], [0.0, 0.0, 51.2]], "symbols": "Zn S Zn S Zn S Zn S Zn S Zn S Zn S Zn S Zn S Zn S Zn S Zn S Zn S Zn S Zn S Zn S Zn S Zn S Zn S Zn S Zn S Zn S Zn S Zn S Zn S Zn S Zn S Zn S Zn S Zn S O Sn O O Sn O O Sn O O Sn O O Sn O O Sn O O Sn O O Sn O O Sn O O Sn O O Sn O O Sn O O Sn O O Sn O O Sn O O Sn O O Sn O O Sn O O Sn O O Sn O O Sn O O Sn O O Sn O O Sn O O Sn O O Sn O O Sn O O Sn O O Sn O O Sn O O Sn O O Sn O", "substrate_atoms": 60, "positions_from_the_learned_potential_A": [[-1.9, 8.44, 7.45], [-3.8, 4.12, 6.89], [-3.8, 5.37, 8.83], [-1.9, 6.71, 8.93], [-1.9, 8.07, 10.84], [-3.8, 9.42, 10.79], [-3.8, 5.37, 12.71], [-1.9, 6.71, 12.71], [-1.9, 8.06, 14.6], [-3.8, 4.03, 14.6], [-3.8, 5.37, 16.5], [-1.9, 6.71, 16.5], [-1.9, 8.06, 18.4], [-3.8, 9.4, 18.4], [-3.81, 5.35, 20.3], [-1.91, 6.67, 20.26], [-1.95, 8.02, 22.15], [-3.79, 9.37, 22.13], [-4.0, 5.54, 23.63], [-2.08, 6.74, 24.04], [1.9, 3.07, 7.45], [-3.8, 9.49, 6.89], [-3.8, 10.74, 8.83], [-5.7, 6.71, 8.93], [1.9, 2.7, 10.84], [0.0, 4.05, 10.79], [-3.8, 10.74, 12.71], [-5.7, 6.71, 12.71], [1.9, 2.69, 14.6], [-3.8, 9.4, 14.6], [0.0, 0.0, 16.5], [-5.7, 6.71, 16.5], [-5.7, 8.06, 18.4], [0.0, 4.03, 18.4], [0.01, 0.03, 20.3], [-5.69, 6.74, 20.31], [1.83, 2.75, 22.22], [-0.02, 4.15, 22.25], [-3.44, 10.42, 24.18], [-5.79, 6.92, 24.13], [-1.9, 3.07, 7.45], [-0.0, 4.12, 6.89], [0.0, 5.37, 8.83], [-1.9, 1.34, 8.93], [-1.9, 2.7, 10.84], [-3.8, 4.05, 10.79], [-0.0, 5.37, 12.71], [1.9, 6.71, 12.71], [-1.9, 2.69, 14.6], [-0.0, 4.03, 14.6], [-0.0, 5.37, 16.5], [1.9, 6.71, 16.5], [-1.9, 2.69, 18.4], [-3.8, 4.03, 18.4], [0.02, 5.39, 20.31], [-1.89, 1.37, 20.32], [-1.77, 2.66, 22.31], [-3.79, 3.89, 22.13], [-0.06, 5.67, 24.03], [2.21, 6.41, 23.98], [1.62, 3.37, 44.31], [3.05, 4.37, 43.3], [-4.62, 7.77, 42.42], [1.97, 5.13, 41.77], [0.25, 4.33, 40.89], [-3.34, 8.88, 39.97], [1.41, 3.5, 39.43], [-4.5, 9.7, 38.52], [-4.74, 7.86, 37.57], [1.91, 5.17, 37.09], [0.25, 4.33, 36.14], [-3.32, 8.86, 35.2], [1.43, 3.49, 34.71], [-4.5, 9.7, 33.77], [-4.74, 7.86, 32.83], [1.91, 5.17, 32.34], [0.25, 4.33, 31.4], [-3.34, 8.86, 30.42], [1.4, 3.52, 29.85], [-4.5, 9.71, 28.95], [-4.74, 7.88, 27.88], [2.0, 5.15, 27.41], [0.17, 4.3, 26.84], [-3.08, 9.14, 25.65], [-2.18, 6.05, 44.31], [-0.75, 7.05, 43.3], [-0.82, 5.09, 42.42], [-1.83, 7.81, 41.77], [-3.54, 7.01, 40.89], [0.46, 6.19, 39.97], [-2.38, 6.19, 39.43], [-0.7, 7.01, 38.52], [-0.94, 5.17, 37.57], [-1.89, 7.86, 37.09], [-3.55, 7.01, 36.14], [0.48, 6.17, 35.2], [-2.37, 6.17, 34.71], [-0.7, 7.01, 33.77], [-0.94, 5.17, 32.83], [-1.89, 7.86, 32.34], [-3.55, 7.01, 31.4], [0.51, 6.18, 30.46], [-2.32, 6.2, 30.03], [-0.69, 6.99, 29.05], [-0.91, 5.1, 28.29], [-1.82, 7.74, 27.49], [-3.49, 7.05, 26.43], [0.2, 6.1, 25.93], [-0.28, 0.68, 44.31], [1.15, 1.68, 43.3], [-6.52, 5.09, 42.42], [0.07, 2.44, 41.77], [-1.65, 1.64, 40.89], [-5.23, 6.19, 39.97], [-0.48, 0.82, 39.43], [-6.4, 7.01, 38.52], [-6.64, 5.17, 37.57], [0.01, 2.49, 37.09], [-1.65, 1.64, 36.14], [-5.22, 6.17, 35.2], [-0.47, 0.8, 34.71], [-6.4, 7.01, 33.77], [-6.64, 5.17, 32.83], [0.01, 2.49, 32.34], [-1.65, 1.64, 31.4], [-5.22, 6.2, 30.46], [-0.48, 0.82, 29.91], [-6.37, 7.0, 28.99], [-6.58, 5.14, 28.11], [0.06, 2.34, 27.47], [-1.81, 1.75, 26.45], [-4.11, 5.21, 25.53], [-4.08, 3.37, 44.31], [-2.65, 4.37, 43.3], [-2.72, 2.4, 42.42], [-3.73, 5.13, 41.77], [-5.44, 4.33, 40.89], [-1.44, 3.51, 39.97], [-4.28, 3.5, 39.43], [-2.6, 4.33, 38.52], [-2.84, 2.49, 37.57], [-3.79, 5.17, 37.09], [-5.45, 4.33, 36.14], [-1.42, 3.49, 35.2], [-4.27, 3.49, 34.71], [-2.6, 4.33, 33.77], [-2.84, 2.49, 32.83], [-3.79, 5.17, 32.34], [-5.45, 4.33, 31.4], [-1.44, 3.49, 30.49], [-4.31, 3.47, 29.96], [-2.63, 4.36, 29.12], [-2.88, 2.55, 28.04], [-3.86, 5.35, 27.9], [-5.3, 4.28, 26.84], [-1.3, 3.6, 25.69]], "relaxed_positions_A": [[-1.9, 8.44, 7.45], [-3.8, 4.12, 6.89], [-3.8, 5.37, 8.83], [-1.9, 6.71, 8.93], [-1.9, 8.07, 10.84], [-3.8, 9.42, 10.79], [-3.8, 5.37, 12.71], [-1.9, 6.71, 12.71], [-1.9, 8.06, 14.6], [-3.8, 4.03, 14.6], [-3.8, 5.37, 16.5], [-1.9, 6.71, 16.5], [-1.9, 8.06, 18.4], [-3.8, 9.4, 18.4], [-3.81, 5.35, 20.29], [-1.9, 6.67, 20.26], [-1.95, 8.03, 22.13], [-3.76, 9.4, 22.14], [-4.02, 5.54, 23.63], [-2.09, 6.74, 24.04], [1.9, 3.07, 7.45], [-3.8, 9.49, 6.89], [-3.8, 10.74, 8.83], [-5.7, 6.71, 8.93], [1.9, 2.7, 10.84], [0.0, 4.05, 10.79], [-3.8, 10.74, 12.71], [-5.7, 6.71, 12.71], [1.9, 2.69, 14.6], [-3.8, 9.4, 14.6], [0.0, 0.0, 16.5], [-5.7, 6.71, 16.5], [-5.7, 8.06, 18.4], [0.0, 4.03, 18.4], [0.01, 0.04, 20.29], [-5.68, 6.75, 20.34], [1.87, 2.77, 22.25], [-0.01, 4.14, 22.26], [-3.43, 10.44, 24.2], [-5.77, 6.98, 24.22], [-1.9, 3.07, 7.45], [-0.0, 4.12, 6.89], [0.0, 5.37, 8.83], [-1.9, 1.34, 8.93], [-1.9, 2.7, 10.84], [-3.8, 4.05, 10.79], [0.0, 5.37, 12.71], [1.9, 6.71, 12.71], [-1.9, 2.69, 14.6], [0.0, 4.03, 14.6], [0.0, 5.37, 16.5], [1.9, 6.71, 16.5], [-1.9, 2.69, 18.4], [-3.8, 4.03, 18.4], [0.03, 5.38, 20.3], [-1.88, 1.38, 20.33], [-1.76, 2.68, 22.3], [-3.79, 3.9, 22.13], [-0.05, 5.69, 24.01], [2.23, 6.43, 23.98], [1.61, 3.36, 44.3], [3.04, 4.36, 43.28], [-4.63, 7.76, 42.41], [1.96, 5.12, 41.75], [0.25, 4.32, 40.87], [-3.34, 8.87, 39.96], [1.41, 3.5, 39.41], [-4.51, 9.69, 38.5], [-4.74, 7.85, 37.56], [1.9, 5.16, 37.07], [0.24, 4.32, 36.13], [-3.32, 8.85, 35.18], [1.42, 3.48, 34.69], [-4.51, 9.69, 33.75], [-4.74, 7.85, 32.81], [1.9, 5.16, 32.32], [0.24, 4.32, 31.38], [-3.35, 8.86, 30.42], [1.39, 3.5, 29.85], [-4.5, 9.7, 28.94], [-4.74, 7.86, 27.88], [1.99, 5.13, 27.41], [0.15, 4.3, 26.82], [-3.1, 9.13, 25.65], [-2.19, 6.04, 44.3], [-0.76, 7.05, 43.28], [-0.83, 5.08, 42.41], [-1.84, 7.81, 41.75], [-3.55, 7.0, 40.87], [0.45, 6.18, 39.96], [-2.39, 6.18, 39.41], [-0.71, 7.01, 38.5], [-0.95, 5.16, 37.56], [-1.9, 7.85, 37.07], [-3.56, 7.01, 36.13], [0.47, 6.16, 35.18], [-2.37, 6.16, 34.69], [-0.71, 7.01, 33.75], [-0.95, 5.16, 32.81], [-1.9, 7.85, 32.32], [-3.56, 7.01, 31.38], [0.49, 6.17, 30.45], [-2.33, 6.19, 30.03], [-0.7, 6.98, 29.04], [-0.9, 5.08, 28.3], [-1.83, 7.72, 27.48], [-3.52, 7.05, 26.39], [0.19, 6.1, 25.93], [-0.29, 0.67, 44.3], [1.14, 1.68, 43.28], [-6.52, 5.08, 42.41], [0.06, 2.43, 41.75], [-1.65, 1.63, 40.87], [-5.24, 6.18, 39.96], [-0.49, 0.81, 39.41], [-6.41, 7.01, 38.5], [-6.64, 5.16, 37.56], [0.0, 2.48, 37.07], [-1.66, 1.64, 36.13], [-5.22, 6.16, 35.18], [-0.48, 0.79, 34.69], [-6.41, 7.01, 33.75], [-6.64, 5.16, 32.81], [0.0, 2.48, 32.32], [-1.66, 1.64, 31.38], [-5.24, 6.19, 30.46], [-0.49, 0.82, 29.9], [-6.37, 6.99, 28.97], [-6.58, 5.13, 28.1], [0.06, 2.33, 27.45], [-1.82, 1.75, 26.45], [-4.11, 5.16, 25.52], [-4.09, 3.36, 44.3], [-2.66, 4.36, 43.28], [-2.73, 2.39, 42.41], [-3.74, 5.12, 41.75], [-5.45, 4.32, 40.87], [-1.44, 3.5, 39.96], [-4.29, 3.5, 39.41], [-2.61, 4.32, 38.5], [-2.85, 2.48, 37.56], [-3.79, 5.16, 37.07], [-5.46, 4.32, 36.13], [-1.43, 3.48, 35.18], [-4.27, 3.48, 34.69], [-2.61, 4.32, 33.75], [-2.85, 2.48, 32.81], [-3.79, 5.16, 32.32], [-5.46, 4.32, 31.38], [-1.46, 3.49, 30.49], [-4.31, 3.46, 29.95], [-2.64, 4.35, 29.1], [-2.88, 2.52, 28.04], [-3.87, 5.34, 27.89], [-5.3, 4.26, 26.83], [-1.36, 3.61, 25.73]], "largest_force_eV_per_A": 0.066}, "notes_on_the_results": {"warnings": ["The joined cell has rearranged, moving an atom of O in SnO₂ by 1.5 Å, and another search could end elsewhere."]}, "run_times": ["structure search with the learned potential PET-MAD and D3 (156 atoms): 344 s on 16 vCPUs (AMD EPYC).", "r²SCAN+rVV10 potentials and edges of a bulk crystal in our DFT code, 2 runs (2 to 6 atoms): 4 to 6 s each on 16 vCPUs (AMD EPYC, Intel Xeon).", "HSE06 band edges of a bulk crystal in our DFT code, 2 runs (2 to 6 atoms): 5 to 9 s each on 16 vCPUs (AMD EPYC, Intel Xeon).", "r²SCAN+rVV10 relaxation of a slab in our DFT code, 3 runs (60 to 156 atoms): 23 to 596 s each on 16 vCPUs (AMD EPYC).", "r²SCAN+rVV10 single point of a slab in our DFT code, 3 runs (60 to 156 atoms): 19 to 180 s each on 16 vCPUs (AMD EPYC)."]}